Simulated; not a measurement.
{"property": "ideal compressive strength", "host": "LiNbO3", "host_structure": "LiNbO3-type", "load": "compression along [1 0 -1 0]", "series": ["Ideal strengths of LiNbO3-type LiNbO3", "The ideal strength of LiNbO3-type crystals in compression along [1 0 -1 0]"], "definition": "The crystal is shortened along [1 0 -1 0], which is z, with its atoms and the other five stresses relaxed. The stress and strain along z count as positive in compression. The x axis is along [-1 2 -1 0]. The ideal strength is the first peak of the true stress against the engineering strain, along a path that keeps the cell's periodicity and the symmetry that the load leaves. It is an upper bound for a crystal with no defects, and real ones usually fail far below it.", "method": "r²SCAN, PBEsol and RPBE each relaxed the crystal and followed its own path, in VASP 6.6.1 (a patched build), in a cell of 10 atoms with 200 k-points and Gaussian smearing of 0.07 eV. All values are from plane waves to 600 eV and the PAW datasets Li_sv_GW, Nb_sv_GW and O_GW_new. Stresses were corrected for the basis's Pulay stress. An optimiser of ours relaxed whatever the load's symmetry leaves free, until what was left should change the stress by about 1% or 0.02 GPa, though a point, even the peak, can be some 6% high where the crystal is about to give way. The highest point was then nudged, within that symmetry, and relaxed again more tightly. A fall of under 2% or 0.03 GPa isn't counted as a peak. The peak is the highest calculated point, so its strain can be off by half a step, and its stress can be about 2% low. HSE06 is a single point at r²SCAN's peak, on 27 k-points. Its stress is the slope of its energy along that path, with r²SCAN's change to the finer mesh added, so it only estimates its own peak. The runs had no spin. r²SCAN's path was tested near its highest stress, and further back if it was unstable there. The test took the phonons by finite displacements (Phonopy), at the 2 wavevectors of a supercell of 20 atoms with 36 k-points, and long waves in every direction from the elastic constants under that stress. It misses instabilities at other wavevectors, and any that has healed by that strain. Wavevectors are in the conventional cell's reciprocal vectors. Gaps are those on the k-mesh. There is no spin–orbit coupling, zero-point motion or temperature.", "known_errors": "Values of this sort haven't been checked against measurements. In a sample of cases, a finer k-mesh with less smearing moved most peaks by under 1%, but several metals' by up to 7%. Where a curve pauses, the mesh can also decide whether that pause counts as the first peak, and so change the value severalfold. Single points in a second code, our DFT code, on the same structures gave most peak stresses within 2%, and all over 1 GPa within 6%. Where PBEsol's peak was estimated in the same way as HSE06's, as a test, it missed that functional's own by 1% at the median, but by over 10% in a few cases.", "peak_stress_GPa": {"r2SCAN": 51.5, "PBEsol": 47.4, "RPBE": 37.0, "HSE06": 54.0}, "agreement": "The methods span 17 GPa, or 36% of their mean size.", "strain_at_the_peak_percent": {"r2SCAN": 22.0, "PBEsol": 21.0, "RPBE": 17.5}, "how_the_path_ends": {"r2SCAN": "The stress falls steeply or the crystal gives way between the peak and a strain of 22.5%.", "PBEsol": "The stress passes through a smooth peak.", "RPBE": "The stress falls steeply or the crystal gives way between the peak and a strain of 18.0%."}, "earlier_instability": "In r²SCAN the path becomes unstable at about 16.6% strain and 40.6 GPa, which is 79% of its highest stress, by a long elastic wave that runs along about (0, 0.1, 1) in x, y and z and moves the atoms along (1, 0, 0). Beyond that the crystal would leave this path. It may fail there, or turn into a less symmetric form that carries more, which wasn't followed.", "peak_stress_over_modulus_under_this_load_r2SCAN": 0.292, "unstrained_crystal": {"space_group": "R3c (161)", "conventional_cell_to_which_the_indices_refer": {"r2SCAN": {"a_ang": 5.136, "c_ang": 13.883, "gamma": 120.0}, "PBEsol": {"a_ang": 5.135, "c_ang": 13.827, "gamma": 120.0}, "RPBE": {"a_ang": 5.25, "c_ang": 14.182, "gamma": 120.0}}, "modulus_under_this_load_from_the_elastic_constants_r2SCAN_GPa": 176, "the_same_from_a_parabola_through_the_path's_first_three_points_r2SCAN_GPa": 170, "structure_r2SCAN": {"cell_ang": [[0.0, 4.628, 2.965], [2.568, 4.628, -1.483], [-2.568, 4.628, -1.483]], "atoms_ang": ["Li 0.000 3.916 0.000", "Li 0.000 10.857 0.000", "Nb 0.000 -0.002 0.000", "Nb 0.000 6.940 0.000", "O -0.918 5.503 -1.284", "O -0.653 5.503 1.437", "O 1.571 5.503 -0.153", "O 0.653 7.816 -1.529", "O 0.997 7.816 1.330", "O -1.651 7.816 0.198"]}}, "path_r2SCAN": {"columns": ["strain_percent", "stress_GPa", "energy_meV_per_atom", "volume_change_percent", "strain_along_x_percent", "strain_along_y_percent", "the_Li–O_bond_that_stretches_most_ang", "gap_eV"], "rows": ["0.0 | 0.0 | 0.0 | 0.0 | 0.0 | 0.0 | 2.049 | 4.0", "0.8 | 1.43 | 0.4 | -0.4 | 0.2 | 0.2 | 2.05 | 4.01", "2.0 | 3.81 | 2.6 | -1.1 | 0.5 | 0.5 | 2.052 | 4.0", "4.0 | 7.99 | 10.6 | -2.1 | 0.9 | 1.0 | 2.054 | 3.95", "6.0 | 12.5 | 24.5 | -3.2 | 1.3 | 1.6 | 2.051 | 3.92", "8.0 | 17.4 | 45.0 | -4.3 | 1.7 | 2.3 | 2.049 | 3.88", "10.0 | 22.4 | 72.4 | -5.4 | 2.0 | 3.0 | 2.052 | 3.82", "12.0 | 27.7 | 107.3 | -6.5 | 2.3 | 3.8 | 2.071 | 3.72", "14.0 | 33.1 | 150.1 | -7.7 | 2.6 | 4.6 | 2.098 | 3.58", "16.0 | 38.9 | 201.5 | -8.9 | 2.9 | 5.4 | 2.138 | 3.36", "18.0 | 44.9 | 261.8 | -10.1 | 3.2 | 6.2 | 2.186 | 3.1", "20.0 | 50.5 | 330.9 | -11.3 | 3.6 | 7.0 | 2.254 | 2.83", "21.0 | 51.4 | 368.3 | -11.9 | 3.7 | 7.5 | 2.325 | 2.7", "22.0 | 51.5 | 406.6 | -12.4 | 3.9 | 8.1 | 2.407 | 2.54", "22.5 | 49.5 | 425.3 | -12.7 | 3.9 | 8.4 | 2.449 | 2.39"]}, "tests_of_stability_r2SCAN": {"columns": ["strain_percent", "lowest_phonon", "stiffness_of_the_softest_long_wave_GPa"], "rows": ["12.0 | 2.81 THz at q = (0.5, 0, -1) | 31.1", "16.0 | 1.81 THz at q = (0.5, 0, -1) | 5.6", "18.0 | 0.84i THz at q = (0.5, 0, -1) | -13.9", "20.0 | 2.24i THz at q = (0.5, 0, -1) | -40.5"]}, "path_PBEsol_strain_percent_and_stress_GPa": "0.0 0.01; 0.8 1.34; 2.0 3.55; 4.0 7.45; 6.0 11.6; 8.0 16.0; 10.0 20.6; 12.0 25.4; 14.0 30.4; 16.0 35.7; 18.0 40.8; 20.0 46.0; 21.0 47.4; 22.0 45.8", "path_RPBE_strain_percent_and_stress_GPa": "0.0 0.02; 0.8 1.04; 2.0 2.83; 4.0 6.31; 6.0 10.2; 8.0 14.4; 10.0 18.9; 12.0 23.5; 14.0 28.4; 16.0 33.5; 17.0 36.2; 17.5 37.0", "at_the_highest_stress_r2SCAN": {"space_group": "Cc (9)", "stresses_xx_yy_zz_yz_xz_xy_GPa_tension_positive": [-0.01, 0.04, -51.5, 0.03, 0.0, 0.0], "bonds_in_the_cell_with_their_lengths_unstrained_and_here_ang": ["2 Li–O: 2.05 to 2.41", "2 Nb–O: 2.13 to 2.24", "2 Nb–O: 2.13 to 2.22", "2 Nb–O: 1.88 to 1.94", "2 Nb–O: 1.88 to 1.86", "2 Nb–O: 1.88 to 1.83", "2 Li–O: 2.24 to 2.17", "2 more sets", "2 Li–O: 2.24 to 2.02", "2 Li–O: 2.05 to 1.83", "2 Li–O: 2.24 to 1.89"], "structure": {"cell_ang": [[0.0, 5.001, 2.409], [2.669, 5.001, -1.061], [-2.669, 5.001, -1.061]], "atoms_ang": ["Li 0.106 4.548 -0.065", "Li -0.106 12.049 0.078", "Nb 0.104 -0.113 0.286", "Nb -0.104 7.388 0.429", "O -1.137 6.044 -1.038", "O -0.822 5.640 1.164", "O 1.550 5.948 0.076", "O 0.822 8.140 -1.101", "O 1.118 8.448 1.280", "O -1.531 8.545 0.166"]}}, "gaps_there_on_HSE06's_mesh_eV": {"HSE06": 3.48, "r2SCAN": 2.48}, "run_times": ["r²SCAN relaxation of the crystal, in VASP (10 atoms): 653 s on 32 vCPUs (AMD EPYC).", "r²SCAN relaxations along the path, in VASP, 3 runs (10 atoms): 948 to 1,879 s each on 32 vCPUs (AMD EPYC, Intel Xeon).", "HSE06 single point at the peak, in VASP (10 atoms): 517 s on 32 vCPUs (AMD EPYC).", "r²SCAN single point at the peak, in VASP (10 atoms): 34 s on 32 vCPUs (AMD EPYC).", "r²SCAN phonons and stiffness of the unstrained crystal, in VASP (20 atoms): 1,820 s on 32 vCPUs (AMD EPYC).", "r²SCAN phonons and stiffness of the strained crystal, in VASP, 4 runs (20 atoms): 1,942 to 3,836 s each on 32 vCPUs (AMD EPYC).", "PBEsol relaxation of the crystal, in VASP (10 atoms): 86 s on 32 vCPUs (AMD EPYC).", "PBEsol relaxations along the path, in VASP, 2 runs (10 atoms): 388 to 1,286 s each on 32 vCPUs (AMD EPYC).", "RPBE relaxation of the crystal, in VASP (10 atoms): 157 s on 32 vCPUs (Intel Xeon).", "RPBE relaxations along the path, in VASP, 4 runs (10 atoms): 1,266 to 1,722 s each on 32 vCPUs (AMD EPYC)."]}